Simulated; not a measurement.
{"formula": "Na4PbGe2Se6", "space_group": "C2", "property": "Bader charges", "method": {"name": "r²SCAN+rVV10, with Bader's analysis of the density", "program": "our DFT code", "known_error": "In our tests on over 100 crystals, our DFT code's and VASP's mean charges of an element differed by 0.01 e in the median, and by about 0.3 e at most, in perchlorates, where our DFT code's match a calculation with all the electrons."}, "notes": ["A Bader charge is not an oxidation state: in a salt it's usually smaller, and in an alloy it also counts how the atoms share the space.", "Our own script averages the atoms' charges, and gives any maximum of the density on a bond between two like atoms of a non-metal or metalloid to those atoms.", "The values leave out spin–orbit coupling.", "The remaining notes are on the crystal's structure and ground state.", "With spin–orbit coupling a gap in r²SCAN+rVV10 is usually too narrow, so it needn't be nearer the real one than the gap without."], "caution": "The crystal's structure or ground state is in some doubt; see the notes after the results.", "structure": {"cell": {"a": 7.087, "b": 12.241, "c": 7.946, "beta": 107.24}, "sites": [["Na", "2a", 0, 0, 0], ["Na", "2a", 0, 0.3218, 0], ["Na", "2a", 0, 0.6523, 0], ["Na", "2b", 0, 0.4906, 0.5], ["Pb", "2b", 0, 0.1593, 0.5], ["Ge", "4c", 0.0517, 0.8251, 0.6593], ["Se", "4c", 0.234, 0.8268, 0.2469], ["Se", "4c", 0.2386, 0.6642, 0.7503], ["Se", "4c", 0.2457, 0.983, 0.7525]], "relaxed_in": "r²SCAN+rVV10", "starting_structure": "a guess, made by putting other elements into another crystal's structure, and relaxing or resizing it with learned potentials"}, "values": {"mean_charges_e": {"Na": 0.86, "Pb": 0.98, "Ge": 0.81, "Se": -1.0}, "mean_basin_volumes_Å3": {"Na": 9.8, "Pb": 26.5, "Ge": 16.4, "Se": 38.5}}, "ground_state": {"method": "r²SCAN+rVV10", "program": "our DFT code", "energy_above_hull_meV_per_atom": 0, "magnetic_order": "none"}, "notes_on_the_results": {"notes": ["The remaining notes are on the crystal's structure and ground state.", "Spin–orbit coupling narrows the gap in r²SCAN+rVV10 little, if at all. In our tests on such compounds of Pb, Bi or Po, that gap was typically 20 to 30% narrower than HSE06's, which may itself be too wide."]}, "run_times": {"this_property": ["Our DFT code, r²SCAN+rVV10 single point with Bader charges (13 atoms, 135 k-points): 45 s on 16 vCPUs (Intel Xeon)."]}}